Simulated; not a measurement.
{"formula": "Fr2Li2SiO4", "space_group": "P-1", "property": "Bader charges", "method": {"name": "r²SCAN, with Bader's analysis of the density", "program": "our DFT code", "known_error": "In our tests on over 100 crystals, our DFT code's and VASP's mean charges of an element differed by 0.01 e in the median, and by about 0.3 e at most, in perchlorates, where our DFT code's match a calculation with all the electrons."}, "notes": ["Sites are numbered by element in the order of the structure's list, and are given only where an element's atoms differ by 0.05 e or more.", "A Bader charge is not an oxidation state: in a salt it's usually smaller, and in an alloy it also counts how the atoms share the space.", "Our own script averages the atoms' charges, and gives any maximum of the density on a bond between two like atoms of a non-metal or metalloid to those atoms.", "The values leave out spin–orbit coupling.", "The remaining notes are on the crystal's structure and ground state.", "Nearly all the compounds of Fr from which the hull is built are copies of like elements' compounds, so a missing competing phase is likelier than usual.", "The gap in r²SCAN is typically 20 to 30% too narrow, by our tests."], "values": {"mean_charges_e": {"Fr": 0.84, "Li": 0.89, "Si": 3.27, "O": -1.68}, "charges_of_unlike_sites_e": {"O1": -1.69, "O2": -1.65, "O3": -1.7, "O4": -1.69}, "mean_basin_volumes_Å3": {"Fr": 35.9, "Li": 3.1, "Si": 2.9, "O": 17.8}}, "structure": {"cell": {"a": 5.597, "b": 5.826, "c": 9.632, "alpha": 83.44, "beta": 77.12, "gamma": 87.32}, "sites": [["Fr", "2i", 0.014, 0.1548, 0.2932], ["Fr", "2i", 0.2804, 0.7357, 0.02], ["Li", "2i", 0.1983, 0.5885, 0.4231], ["Li", "2i", 0.4362, 0.1884, 0.4405], ["Si", "2i", 0.3627, 0.3144, 0.6952], ["O", "2i", 0.152, 0.358, 0.5959], ["O", "2i", 0.2447, 0.2012, 0.8565], ["O", "2i", 0.4244, 0.8582, 0.3941], ["O", "2i", 0.4929, 0.4474, 0.301]], "relaxed_in": "r²SCAN", "starting_structure": "a guess, made by putting other elements into another crystal's structure, with its cell estimated from like compounds, by learned potentials and a fit to DFT's volumes"}, "ground_state": {"method": "r²SCAN", "program": "our DFT code", "energy_above_hull_meV_per_atom": 0, "magnetic_order": "none"}, "run_times": {"this_property": ["Our DFT code, r²SCAN single point with Bader charges (18 atoms, 144 k-points): 29 s on 16 vCPUs (Intel Xeon)."]}}